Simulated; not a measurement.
{"material": "Fm-3m Na₂S(111) on Pnma Sb₂Se₃(100)", "family": "junctions of semiconductors and insulators", "design": {"substrate": "Sb2Se3", "film": "Na2S", "fit": 1}, "method": "One abrupt interface between two stoichiometric slabs in vacuum, at 0 K, with the film strained to the substrate. Indices are on the axes of each space group's standard setting. Each crystal was relaxed beforehand in r²SCAN+rVV10 in VASP. The learned potential PET-MAD ranked its faces and endings, and with D3 chose the arrangement, and but for magnetic metals and some other magnets set the film's thinning and inner displacements and each slab's far face, which DFT holds as they are. r²SCAN+rVV10 in our DFT code (PAW, 480 eV, dipole correction) relaxed up to 6 Å on each side of the interface, and the same atoms of each slab alone, for up to three pairs of endings. The values are those of the pair with the highest work of separation less the cost of its two cuts, which is the potential's less what the bare slabs gain in DFT. Band edges are those of the unstrained bulk crystals in HSE06, plus any spin–orbit shift from r²SCAN in VASP, lined up by the atoms' potentials in each slab's middle, and followed to the interface along any field there.", "check_against_measurements": {"summary": "The valence offsets were compared with published measurements on 103 pairs, whatever face was measured, and the conduction offsets on 40, many of them derived from measured gaps. They were 0.91 and 0.93 eV off (root mean square). Half of the valence offsets were within 0.38 eV, but 19 missed by over 1 eV, and the worst by 3.9 eV. Sorted afterwards, those with a face that is said to be made neutral by a partly filled plane, or with a warning of a field, did no better than predicting no change, and those with a gap of over 6 eV were about 1.2 eV off. The work and the dipole are unchecked. About a fifth of the library was added after this comparison: most of its magnets, ordered alloys and semimetals, every crystal of over 24 atoms, and those with Pr, Nd or a noble gas.", "properties": {"valence offset": {"bar": "missed, with a mean error in a change of 0.92 eV, against a bar of 0.35 and 1.76 for predicting no change", "least_change_taken_as_resolved": "0.95 eV"}, "conduction offset": {"bar": "missed, with a mean error in a change of 0.70 eV, against a bar of 0.35 and 1.42 for predicting no change", "least_change_taken_as_resolved": "0.95 eV"}}}, "known_limit": "Our DFT code often warns that a k-mesh, which is shifted off Γ, lacks the crystal's symmetry. For 107 bulk crystals with that warning, the HSE06 gaps were within 0.1 eV of VASP's. Its effect on the slabs is untested.", "warnings": ["Nothing tests how far the two crystals would react in time, or whether this interface could be grown. Other faces, endings or oxygen contents can give very different values."], "substrate": {"formula": "Sb2Se3", "space_group": "Pnma", "lattice_lengths_A": [11.993, 3.991, 11.636], "face": "(100)", "cells_in_the_ending": 1, "outer_planes_before_relaxing": "Se, SbSe at 0.9 Å, SbSe at 2.0 Å, SbSe at 3.0 Å", "on_the_relaxed_bare_face": "each element's outermost atom lies at a depth of 0.0 Å for Se and 0.9 Å for Sb", "hse06_gap_eV": 1.34, "r2scan_rvv10_gap_without_spin_orbit_coupling_eV": 1.12, "spin_orbit_coupling_included": true, "bare_ionisation_energy_eV": 5.47, "bare_electron_affinity_eV": 4.13}, "film": {"formula": "Na2S", "space_group": "Fm-3m", "lattice_lengths_A": [6.476, 6.476, 6.476], "face": "(111)", "cells_in_the_ending": 1, "outer_planes_before_relaxing": "Na, S at 0.9 Å, Na at 1.9 Å", "on_the_relaxed_bare_face": "each element's outermost atom lies at a depth of 0.0 Å for Na and 0.8 Å for S", "note": "The lattice lengths are the unstrained crystal's, and the bare levels the strained film's.", "hse06_gap_eV": 3.59, "r2scan_rvv10_gap_without_spin_orbit_coupling_eV": 3.07, "spin_orbit_coupling_included": false, "bare_ionisation_energy_eV": 4.71, "bare_electron_affinity_eV": 1.13}, "fit": "5 cells of Na₂S(111) on 2 of Sb₂Se₃(100), with [1-21] along [010], in 92.9 Å² and 155 atoms; the film is strained by +1.6% and +0.7% in the plane and −0.6% along its normal", "values": {"valence_offset_eV": 0.06, "conduction_offset_eV": 2.3, "work_of_separation_J_per_m2": 0.23, "shortest_distance_across_A": 2.96, "interface_dipole_eV": -0.71, "alignment": "between types I and II, as the two valence edges are nearly level"}, "standard_errors": {}, "definitions": {"valence_offset_eV": "The film's valence edge less the substrate's.", "conduction_offset_eV": "The film's conduction edge less the substrate's.", "work_of_separation_J_per_m2": "The energy to part the interface into two relaxed slabs, with the film still strained.", "shortest_distance_across_A": "The shortest distance between an atom of the substrate and one of the film.", "interface_dipole_eV": "How far joining raises the film's levels against the substrate's, from where a common vacuum level puts them."}, "search": ["the learned potential PET-MAD, with D3's dispersion, relaxed 32 placings, and has a work of separation of 0.35 J/m² for this one", "Sb₂Se₃ ends, before relaxing and in one cell of its face, in Se, SbSe at 0.9 Å, SbSe at 2.0 Å, SbSe at 3.0 Å", "Na₂S ends, before relaxing and in one cell of its face, in Na, S at 0.9 Å, Na at 1.9 Å"], "other_endings": [], "bonding": "shortest distance across 2.96 Å (Na–Se, the film's atom first); contacts within 1.17 times their covalent radii and 0.7 Å of both atoms' shortest: Na–Se 4.3 per nm² at 2.96–3.33 Å, Na–Sb 2.2 per nm² at 3.39–3.43 Å", "structure": {"cell_A": [[-7.983, 0.0, 0.0], [-3.991, -11.636, 0.0], [0.0, 0.0, 56.0]], "symbols": "Se Sb Se Se Sb Sb Se Se Sb Se Se Sb Se Se Sb Sb Se Se Sb Se Se Sb Se Se Sb Sb Se Se Sb Se Se Sb Se Se Sb Sb Se Se Sb Se Se Sb Se Se Sb Sb Se Se Sb Se Se Sb Se Se Sb Sb Se Se Sb Se Se Sb Se Se Sb Sb Se Se Sb Se Se Sb Se Se Sb Sb Se Se Sb Se Na S Na Na S Na Na S Na Na S Na Na S Na Na S Na Na S Na Na S Na Na S Na Na S Na Na S Na Na S Na Na S Na Na S Na Na S Na Na S Na Na S Na Na S Na Na S Na Na S Na Na S Na Na S Na Na S Na Na S Na Na S Na", "substrate_atoms": 80, "positions_from_the_learned_potential_A": [[-6.99, -9.42, 7.04], [-5.0, -11.11, 7.91], [-5.0, -6.36, 7.86], [-6.99, -1.55, 9.03], [-6.99, -7.59, 9.1], [-4.99, -3.76, 10.02], [-4.99, -10.14, 10.29], [-6.99, -5.22, 11.12], [-6.99, -0.42, 11.36], [-4.99, -2.25, 12.19], [-6.99, -8.07, 13.14], [-4.99, -6.26, 13.92], [-4.99, -11.0, 14.13], [-6.99, -4.33, 15.02], [-6.99, -9.64, 15.3], [-4.99, -2.0, 16.02], [-4.99, -7.3, 16.3], [-6.99, -0.63, 17.19], [-6.99, -5.38, 17.4], [-4.99, -3.57, 18.18], [-6.99, -9.39, 19.14], [-4.99, -11.2, 19.92], [-4.99, -6.45, 20.13], [-6.99, -1.49, 21.02], [-6.99, -7.81, 21.3], [-4.99, -3.82, 22.02], [-4.99, -10.15, 22.3], [-6.99, -5.18, 23.19], [-6.99, -0.44, 23.4], [-4.99, -2.25, 24.18], [-6.96, -7.99, 25.12], [-4.94, -6.18, 25.93], [-4.98, -10.97, 26.15], [-6.98, -4.29, 27.03], [-6.97, -9.51, 27.27], [-4.96, -1.79, 28.15], [-4.98, -7.27, 28.33], [-6.98, -0.49, 29.34], [-6.94, -5.53, 29.28], [-4.99, -3.61, 30.21], [-10.98, -9.42, 7.04], [-8.99, -11.11, 7.91], [-8.99, -6.36, 7.86], [-2.99, -1.55, 9.03], [-3.0, -7.59, 9.1], [-8.99, -3.76, 10.02], [-8.98, -10.14, 10.29], [-3.0, -5.22, 11.12], [-3.0, -0.42, 11.36], [-1.0, -2.25, 12.19], [-2.99, -8.07, 13.14], [-8.98, -6.26, 13.92], [-8.98, -11.0, 14.13], [-2.99, -4.33, 15.02], [-10.98, -9.64, 15.3], [-1.0, -2.0, 16.02], [-8.98, -7.3, 16.3], [-2.99, -0.63, 17.19], [-2.99, -5.38, 17.4], [-8.98, -3.57, 18.18], [-10.98, -9.39, 19.14], [-8.98, -11.2, 19.92], [-8.98, -6.45, 20.13], [-2.99, -1.49, 21.02], [-2.99, -7.81, 21.3], [-8.98, -3.82, 22.02], [-8.98, -10.15, 22.3], [-2.99, -5.18, 23.19], [-2.99, -0.44, 23.4], [-1.0, -2.25, 24.18], [-2.98, -8.0, 25.15], [-8.96, -6.15, 25.92], [-8.97, -10.98, 26.17], [-2.96, -4.3, 27.09], [-10.97, -9.62, 27.26], [-1.0, -1.82, 28.16], [-8.94, -7.3, 28.29], [-3.01, -0.51, 29.41], [-2.93, -5.17, 29.53], [-8.97, -3.47, 30.26], [-3.33, -7.05, 48.96], [-4.66, -4.72, 48.13], [-5.98, -2.39, 47.17], [-4.67, -4.73, 45.31], [-5.99, -2.4, 44.4], [-3.33, -7.05, 43.48], [-6.0, -2.4, 41.6], [-3.33, -7.05, 40.68], [-4.66, -4.72, 39.76], [-3.34, -7.05, 37.88], [-4.66, -4.74, 37.0], [-6.0, -2.39, 36.11], [-4.64, -4.69, 34.15], [-2.02, -4.79, 33.28], [-3.32, -7.13, 32.36], [-7.32, -9.38, 48.96], [-8.65, -7.05, 48.13], [-1.99, -4.72, 47.17], [-8.66, -7.05, 45.31], [-2.0, -4.72, 44.4], [-7.32, -9.38, 43.48], [-2.0, -4.72, 41.6], [-7.32, -9.38, 40.68], [-8.65, -7.05, 39.76], [-7.33, -9.38, 37.88], [-8.64, -7.06, 36.98], [-2.0, -4.75, 36.04], [-8.64, -7.1, 34.14], [-5.98, -7.05, 33.16], [-7.33, -9.46, 32.26], [-3.33, -2.4, 48.96], [-4.66, -0.07, 48.13], [-9.97, -9.37, 47.17], [-4.67, -0.07, 45.31], [-9.99, -9.38, 44.4], [-3.33, -2.4, 43.48], [-9.99, -9.38, 41.6], [-3.33, -2.4, 40.68], [-4.66, -0.07, 39.76], [-3.34, -2.4, 37.88], [-4.66, -0.05, 37.03], [-9.98, -9.38, 36.03], [-4.66, -0.07, 34.21], [-1.99, -0.05, 33.31], [-3.3, -2.28, 32.26], [-7.32, -0.07, 48.96], [-4.66, -9.38, 48.13], [-5.98, -7.05, 47.17], [-4.67, -9.38, 45.31], [-5.99, -7.05, 44.4], [-7.32, -0.07, 43.48], [-6.0, -7.05, 41.6], [-7.32, -0.07, 40.68], [-4.66, -9.38, 39.76], [-7.33, -0.07, 37.88], [-4.65, -9.37, 36.99], [-5.98, -7.05, 35.99], [-4.66, -9.41, 34.15], [-9.96, -9.4, 33.24], [-7.3, -0.13, 32.32], [-7.32, -4.72, 48.96], [-8.65, -2.4, 48.13], [-1.99, -0.06, 47.17], [-8.66, -2.4, 45.31], [-2.0, -0.07, 44.4], [-7.32, -4.72, 43.48], [-2.0, -0.07, 41.6], [-7.32, -4.72, 40.68], [-8.65, -2.4, 39.76], [-7.33, -4.72, 37.88], [-8.67, -2.4, 37.01], [-2.0, -0.06, 36.06], [-8.68, -2.37, 34.19], [-6.0, -2.36, 33.43], [-7.29, -4.64, 32.52]], "relaxed_positions_A": [[-6.99, -9.42, 7.04], [-5.0, -11.11, 7.91], [-5.0, -6.36, 7.86], [-6.99, -1.55, 9.03], [-6.99, -7.59, 9.1], [-4.99, -3.76, 10.02], [-4.99, -10.14, 10.29], [-6.99, -5.22, 11.12], [-6.99, -0.42, 11.36], [-4.99, -2.25, 12.19], [-6.99, -8.07, 13.14], [-4.99, -6.26, 13.92], [-4.99, -11.0, 14.13], [-6.99, -4.33, 15.02], [-6.99, -9.64, 15.3], [-4.99, -2.0, 16.02], [-4.99, -7.3, 16.3], [-6.99, -0.63, 17.19], [-6.99, -5.38, 17.4], [-4.99, -3.57, 18.18], [-6.99, -9.39, 19.14], [-4.99, -11.2, 19.92], [-4.99, -6.45, 20.13], [-6.99, -1.49, 21.02], [-6.99, -7.81, 21.3], [-4.99, -3.82, 22.02], [-4.99, -10.15, 22.3], [-6.99, -5.18, 23.19], [-6.99, -0.44, 23.4], [-4.99, -2.25, 24.18], [-6.94, -8.0, 25.12], [-4.93, -6.19, 25.95], [-4.97, -10.97, 26.11], [-6.96, -4.32, 27.06], [-6.96, -9.53, 27.26], [-4.94, -1.84, 28.13], [-4.97, -7.29, 28.34], [-6.96, -0.51, 29.28], [-6.9, -5.57, 29.3], [-4.99, -3.56, 30.23], [-10.98, -9.42, 7.04], [-8.99, -11.11, 7.91], [-8.99, -6.36, 7.86], [-2.99, -1.55, 9.03], [-3.0, -7.59, 9.1], [-8.99, -3.76, 10.02], [-8.98, -10.14, 10.29], [-3.0, -5.22, 11.12], [-3.0, -0.42, 11.36], [-1.0, -2.25, 12.19], [-2.99, -8.07, 13.14], [-8.98, -6.26, 13.92], [-8.98, -11.0, 14.13], [-2.99, -4.33, 15.02], [-10.98, -9.64, 15.3], [-1.0, -2.0, 16.02], [-8.98, -7.3, 16.3], [-2.99, -0.63, 17.19], [-2.99, -5.38, 17.4], [-8.98, -3.57, 18.18], [-10.98, -9.39, 19.14], [-8.98, -11.2, 19.92], [-8.98, -6.45, 20.13], [-2.99, -1.49, 21.02], [-2.99, -7.81, 21.3], [-8.98, -3.82, 22.02], [-8.98, -10.15, 22.3], [-2.99, -5.18, 23.19], [-2.99, -0.44, 23.4], [-1.0, -2.25, 24.18], [-2.97, -8.01, 25.16], [-8.96, -6.16, 25.97], [-8.95, -10.98, 26.12], [-2.93, -4.31, 27.14], [-10.95, -9.67, 27.25], [-0.99, -1.86, 28.12], [-8.93, -7.32, 28.3], [-2.99, -0.54, 29.36], [-2.88, -5.09, 29.65], [-8.94, -3.41, 30.27], [-3.34, -7.05, 48.96], [-4.67, -4.72, 48.13], [-5.99, -2.39, 47.17], [-4.68, -4.73, 45.31], [-6.0, -2.4, 44.4], [-3.34, -7.05, 43.48], [-6.01, -2.4, 41.6], [-3.34, -7.05, 40.68], [-4.67, -4.73, 39.76], [-3.35, -7.05, 37.89], [-4.67, -4.74, 36.96], [-6.0, -2.39, 36.1], [-4.66, -4.69, 34.15], [-2.07, -4.8, 33.16], [-3.36, -7.17, 32.33], [-7.33, -9.38, 48.96], [-8.66, -7.05, 48.13], [-2.0, -4.72, 47.17], [-8.67, -7.06, 45.31], [-2.01, -4.72, 44.4], [-7.33, -9.38, 43.48], [-2.02, -4.72, 41.6], [-7.33, -9.38, 40.68], [-8.66, -7.05, 39.76], [-7.34, -9.38, 37.89], [-8.65, -7.05, 36.94], [-2.01, -4.75, 36.02], [-8.67, -7.12, 34.11], [-6.02, -7.05, 33.1], [-7.34, -9.45, 32.27], [-3.34, -2.4, 48.96], [-4.67, -0.07, 48.13], [-9.98, -9.37, 47.17], [-4.68, -0.07, 45.31], [-10.0, -9.38, 44.4], [-3.34, -2.4, 43.48], [-10.0, -9.38, 41.6], [-3.34, -2.4, 40.68], [-4.67, -0.07, 39.76], [-3.35, -2.4, 37.89], [-4.67, -0.06, 37.0], [-9.99, -9.38, 36.02], [-4.68, -0.06, 34.21], [-2.0, -0.04, 33.28], [-3.33, -2.25, 32.3], [-7.33, -0.07, 48.96], [-4.67, -9.38, 48.13], [-5.99, -7.05, 47.17], [-4.68, -9.38, 45.31], [-6.0, -7.05, 44.4], [-7.33, -0.07, 43.48], [-6.01, -7.05, 41.6], [-7.33, -0.07, 40.68], [-4.67, -9.38, 39.76], [-7.34, -0.07, 37.89], [-4.67, -9.37, 36.96], [-5.99, -7.05, 35.99], [-4.67, -9.41, 34.15], [-9.99, -9.41, 33.2], [-7.32, -0.12, 32.3], [-7.33, -4.73, 48.96], [-8.66, -2.4, 48.13], [-2.0, -0.07, 47.17], [-8.67, -2.4, 45.31], [-2.01, -0.07, 44.4], [-7.33, -4.73, 43.48], [-2.02, -0.07, 41.6], [-7.33, -4.72, 40.68], [-8.66, -2.4, 39.76], [-7.34, -4.72, 37.89], [-8.68, -2.41, 36.98], [-2.01, -0.06, 36.06], [-8.69, -2.34, 34.19], [-6.02, -2.36, 33.39], [-7.31, -4.64, 32.54]], "largest_force_eV_per_A": 0.037}, "run_times": ["structure search with the learned potential PET-MAD and D3 (155 atoms): 176 s on 16 vCPUs (AMD EPYC).", "r²SCAN+rVV10 potentials and edges of a bulk crystal in our DFT code, 2 runs (3 to 20 atoms): 4 to 27 s each on 16 vCPUs (AMD EPYC).", "HSE06 band edges of a bulk crystal in our DFT code, 2 runs (3 to 20 atoms): 6 to 43 s each on 16 vCPUs (AMD EPYC).", "r²SCAN+rVV10 relaxation of a slab in our DFT code, 3 runs (75 to 155 atoms): 40 to 633 s each on 16 vCPUs (AMD EPYC, Intel Xeon).", "r²SCAN+rVV10 single point of a slab in our DFT code, 3 runs (75 to 155 atoms): 46 to 251 s each on 16 vCPUs (AMD EPYC, Intel Xeon)."]}